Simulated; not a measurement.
{"property": "ideal shear strength", "host": "SiC", "host_structure": "wurtzite", "load": "shear on (0 0 0 1) along [1 -1 0 0]", "series": ["Ideal strengths of wurtzite SiC", "The ideal strength of wurtzite crystals in shear on (0 0 0 1) along [1 -1 0 0]"], "definition": "The crystal's (0 0 0 1) planes, whose normal is z, are sheared evenly towards [1 -1 0 0], which is x, with its atoms and the other five stresses relaxed. The ideal strength is the first peak of the true stress against the engineering strain, along a path that keeps the cell's periodicity and the symmetry that the load leaves. It is an upper bound for a crystal with no defects, and real ones usually fail far below it.", "method": "r²SCAN, PBEsol and RPBE each relaxed the crystal and followed its own path, in VASP 6.6.1 (a patched build), in a cell of 4 atoms with 3,000 k-points and Gaussian smearing of 0.1 eV. All values are from plane waves to 600 eV and the PAW datasets Si and C_GW_new. Stresses were corrected for the basis's Pulay stress. An optimiser of ours relaxed whatever the load's symmetry leaves free, until what was left should change the stress by about 1% or 0.02 GPa, though a point, even the peak, can be some 6% high where the crystal is about to give way. The highest point was then nudged, within that symmetry, and relaxed again more tightly. A fall of under 2% or 0.03 GPa isn't counted as a peak. The peak is the highest calculated point, so its strain can be off by half a step, and its stress can be about 2% low. HSE06 is a single point at r²SCAN's peak, on 192 k-points. Its stress is the slope of its energy along that path, with r²SCAN's change to the finer mesh added, so it only estimates its own peak. The runs had no spin. r²SCAN's path was tested near its highest stress, and further back if it was unstable there. The test took the phonons by finite displacements (Phonopy), at the 8 wavevectors of a supercell of 32 atoms with 81 k-points, and long waves in every direction from the elastic constants under that stress. It misses instabilities at other wavevectors, and any that has healed by that strain. Wavevectors are in the conventional cell's reciprocal vectors. Gaps are those on the k-mesh. There is no spin–orbit coupling, zero-point motion or temperature.", "known_errors": "On the cases calculated so far, the main method missed its check against published measurements, most of them taken from abstracts or at second hand: a crystal's lowest limit in shear differed from the stress at an indenter's first pop-in by 38% (1.9 GPa) at the median of 22 crystals, and was the higher in 12, and the order was right in 83% of the pairs whose measurements differ by over 30%. In a sample of cases, a finer k-mesh with less smearing moved most peaks by under 1%, but several metals' by up to 7%. Where a curve pauses, the mesh can also decide whether that pause counts as the first peak, and so change the value severalfold. Single points in a second code, our DFT code, on the same structures gave most peak stresses within 2%, and all over 1 GPa within 6%. Where PBEsol's peak was estimated in the same way as HSE06's, as a test, it missed that functional's own by 1% at the median, but by over 10% in a few cases.", "peak_stress_GPa": {"r2SCAN": 36.7, "PBEsol": 31.8, "RPBE": 32.2, "HSE06": 36.4}, "agreement": "The methods span 4.9 GPa, or 14% of their mean size.", "strain_at_the_peak_percent": {"r2SCAN": 31.5, "PBEsol": 31.5, "RPBE": 31.5}, "how_the_path_ends": {"r2SCAN, PBEsol and RPBE": "The stress passes through a smooth peak."}, "earlier_instability": "In r²SCAN no tested phonon or long wave is clearly unstable at a strain of 28.0%, where the stress is 96% of its highest.", "peak_stress_over_modulus_under_this_load_r2SCAN": 0.222, "unstrained_crystal": {"space_group": "P6_3mc (186)", "conventional_cell_to_which_the_indices_refer": {"r2SCAN": {"a_ang": 3.074, "c_ang": 5.047, "gamma": 120.0}, "PBEsol": {"a_ang": 3.078, "c_ang": 5.051, "gamma": 120.0}, "RPBE": {"a_ang": 3.105, "c_ang": 5.096, "gamma": 120.0}}, "modulus_under_this_load_from_the_elastic_constants_r2SCAN_GPa": 166, "the_same_from_a_parabola_through_the_path's_first_three_points_r2SCAN_GPa": 166, "structure_r2SCAN": {"cell_ang": [[2.662, 1.537, 0.0], [-2.662, 1.537, 0.0], [0.0, 0.0, 5.047]], "atoms_ang": ["Si -0.887 1.537 0.003", "Si 0.887 1.537 2.526", "C -0.887 1.537 1.900", "C 0.887 1.537 4.423"]}}, "path_r2SCAN": {"columns": ["strain_percent", "stress_GPa", "energy_meV_per_atom", "volume_change_percent", "strain_along_z_percent", "the_Si–C_bond_that_stretches_most_ang", "gap_eV"], "rows": ["0.0 | 0.0 | 0.0 | 0.0 | 0.0 | 1.897 | 2.65", "1.4 | 2.32 | 1.0 | 0.0 | 0.0 | 1.897 | 2.63", "3.5 | 5.78 | 6.5 | 0.0 | 0.0 | 1.898 | 2.56", "7.0 | 11.4 | 26.0 | 0.0 | 0.1 | 1.901 | 2.44", "10.5 | 16.7 | 57.9 | -0.1 | 0.2 | 1.907 | 2.33", "14.0 | 21.6 | 101.6 | -0.2 | 0.2 | 1.915 | 2.24", "17.5 | 25.9 | 156.1 | -0.4 | 0.3 | 1.925 | 1.95", "21.0 | 29.7 | 220.3 | -0.6 | 0.4 | 1.94 | 1.61", "24.5 | 32.8 | 292.4 | -0.8 | 0.5 | 1.958 | 1.26", "28.0 | 35.3 | 371.0 | -1.2 | 0.5 | 1.983 | 0.96", "31.5 | 36.7 | 453.8 | -1.7 | 0.6 | 2.03 | 0.66", "33.2 | 36.6 | 495.5 | -2.0 | 0.7 | 2.064 | 0.46", "35.0 | 33.9 | 534.8 | -2.4 | 0.7 | 2.141 | 0.22"]}, "tests_of_stability_r2SCAN": {"columns": ["strain_percent", "lowest_phonon", "stiffness_of_the_softest_long_wave_GPa"], "rows": ["28.0 | 3.27 THz at q = (0, 0, 0.5) | 55.6"]}, "path_PBEsol_strain_percent_and_stress_GPa": "0.0 0.0; 1.4 2.1; 3.5 5.22; 7.0 10.3; 10.5 15.0; 14.0 19.4; 17.5 23.2; 21.0 26.4; 24.5 29.0; 28.0 30.9; 31.5 31.8; 33.2 31.6; 35.0 29.2", "path_RPBE_strain_percent_and_stress_GPa": "0.0 0.0; 1.4 2.1; 3.5 5.22; 7.0 10.3; 10.5 15.1; 14.0 19.4; 17.5 23.3; 21.0 26.5; 24.5 29.1; 28.0 31.2; 31.5 32.2; 33.2 32.2; 35.0 29.7", "at_the_highest_stress_r2SCAN": {"space_group": "Cm (8)", "stresses_xx_yy_zz_yz_xz_xy_GPa_tension_positive": [-0.06, 0.05, 0.05, 0.0, 36.7, 0.0], "bonds_in_the_cell_with_their_lengths_unstrained_and_here_ang": ["1 Si–C: 1.88 to 2.01", "1 Si–C: 1.90 to 2.03", "2 Si–C: 1.88 to 1.92", "1 Si–C: 1.90 to 1.94", "3 Si–C: 1.88 to 1.83"], "structure": {"cell_ang": [[2.576, 1.552, 0.0], [-2.576, 1.552, 0.0], [1.59, 0.0, 5.078]], "atoms_ang": ["Si -0.852 1.552 0.025", "Si 1.553 1.552 2.574", "C -0.338 1.552 1.901", "C 2.427 1.552 4.406"]}}, "gaps_there_on_HSE06's_mesh_eV": {"HSE06": 1.21, "r2SCAN": 0.7}, "run_times": ["r²SCAN relaxation of the crystal, in VASP (4 atoms): 147 s on 16 vCPUs (AMD EPYC).", "r²SCAN relaxations along the path, in VASP, 2 runs (4 atoms): 605 to 1,282 s each on 16 vCPUs (AMD EPYC).", "HSE06 single point at the peak, in VASP (4 atoms): 139 s on 32 vCPUs (AMD EPYC).", "r²SCAN single point at the peak, in VASP (4 atoms): 24 s on 16 vCPUs (AMD EPYC).", "r²SCAN phonons and stiffness of the unstrained crystal, in VASP (32 atoms): 774 s on 32 vCPUs (Intel Xeon).", "r²SCAN phonons and stiffness of the strained crystal, in VASP (32 atoms): 2,026 s on 32 vCPUs (AMD EPYC).", "PBEsol relaxation of the crystal, in VASP (4 atoms): 32 s on 16 vCPUs (AMD EPYC).", "PBEsol relaxations along the path, in VASP (4 atoms): 659 s on 16 vCPUs (AMD EPYC).", "RPBE relaxation of the crystal, in VASP (4 atoms): 30 s on 16 vCPUs (AMD EPYC).", "RPBE relaxations along the path, in VASP (4 atoms): 450 s on 16 vCPUs (Intel Xeon)."]}